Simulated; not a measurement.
{"formula": "InTa3Se6", "space_group": "P6_3/mcm", "property": "orbital make-up of the electronic states", "method": {"name": "r²SCAN+rVV10, with Löwdin's projections of the states", "program": "our DFT code", "known_error": "In our tests on 61 crystals, our DFT code and VASP agreed within 0.05 eV on a centre and 1 point on a share nine times in ten, but another choice of orbitals often changes a share by 10 to 60% of itself, and typically moves a centre by 0.1 eV, or by 0.3 for an early metal's d and 0.7 for a metal's p."}, "notes": ["Our DFT code projects the states on free atoms' orbitals, made orthogonal by Löwdin's method, and our own script averages over energy, so counts and shares are approximate.", "A shell's centre is the mean energy of the middle 80% of its filled states, over all its element's atoms, and its marks are the means around their 10% and 90% points. Its count includes its share of the bonds, so a formally empty shell has one too.", "Energies are from the Fermi level, and states are counted down to −17 eV. A shell may have gaps between its marks, so its centre is a mean and needn't be a level. Weight in a distant band can pull a mark far out, and the centre too.", "Densities of states are of both spins, and are converged to about 5%, except beside narrow peaks and in dips. Those at the Fermi level are averaged over about 0.1 eV, so beside a steep edge they take in its tail.", "The rest of the states lies in shells that aren't named, such as most elements' outer s, or in no orbital, as between the atoms. Most metals' empty p shells aren't projected on, so their neighbours' counts and shares take in part of that weight.", "These states are calculated without spin–orbit coupling, which would split In 5p, Se 4p and Ta 5d."], "values": {"filled_shells": {"In 5s": {"electrons_per_atom": 1.8, "centre_eV": -3.35, "lower_mark_eV": -6.6, "upper_mark_eV": -0.5}, "In 5p": {"electrons_per_atom": 1.1, "centre_eV": null, "lower_mark_eV": null, "upper_mark_eV": -1.4}, "Ta 5d": {"electrons_per_atom": 4.0, "centre_eV": -2.76, "lower_mark_eV": null, "upper_mark_eV": -0.2}, "Se 4p": {"electrons_per_atom": 4.4, "centre_eV": -3.4, "lower_mark_eV": -5.6, "upper_mark_eV": -1.6}}, "states_at_the_fermi_level_per_eV_per_atom": 0.49, "mean_states_per_eV_per_atom_in_ranges_from_the_fermi_level": {"−1.5 to 0 eV": 0.41, "−0.3 to 0 eV": 0.78, "0 to 0.3 eV": 0.37, "0 to 1.5 eV": 0.13}, "shares_at_the_fermi_level_percent": {"Ta 5d": 72, "Se 4p": 18, "In 5s": 3, "In 5p": 2, "the rest": 5}, "states_at_the_fermi_level_per_eV_per_atom_of_its_element": {"In 5s": 0.14, "In 5p": 0.089, "Ta 5d": 1.18, "Se 4p": 0.15}}, "structure": {"cell": {"a": 5.992, "c": 15.98}, "sites": [["In", "2b", 0, 0, 0], ["Ta", "2a", 0, 0, 0.25], ["Ta", "4c", "1/3", "2/3", 0.25], ["Se", "12k", 0.3345, 0, 0.1464]], "relaxed_in": "r²SCAN+rVV10", "starting_structure": "a guess, made by putting other elements into another crystal's structure, and relaxing or resizing it with learned potentials"}, "ground_state": {"method": "r²SCAN+rVV10", "program": "our DFT code", "energy_above_hull_meV_per_atom": 4, "magnetic_order": "none"}, "notes_on_the_results": {"notes": ["Part of In 5p lies far down, among the s bands, which pull its lower mark down to −13.8 eV, and can pull its centre too, which comes out at −5.54 eV, so neither is given as a value.", "Part of Ta 5d lies far down, among the s bands, which pull its lower mark down to −8.5 eV, so that isn't given as a value.", "Within 1.5 eV of the Fermi level the density of states, per eV and atom and averaged over about 0.1 eV, is highest (0.92) at −0.25 eV. It stays above half of that from −0.58 to +0.03 eV. Unaveraged, it is under 0.002, as in a gap or a very light band, from about +1.13 to +1.48 eV."]}, "run_times": {"this_property": ["Our DFT code, r²SCAN+rVV10 single point with density of states (20 atoms, 147 k-points, 845-point k-mesh for the density of states): 71 s on 16 vCPUs (Intel Xeon)."]}}